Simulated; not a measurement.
{"reaction": "AlCl3 + Al(C2H5)3 → Al(C2H5)Cl2 + Al(C2H5)2Cl", "what": "Exchange of ligands in the gas: Cl on Al changes places with C2H5 on the Al of Al(C2H5)3.", "about": "One reaction of two uncharged molecules in the gas. The first is a precursor for atomic layer or chemical vapour deposition, a fragment of one or the product of its earlier exchanges, and the other a co-reactant, etchant, by-product or radical that it may meet. Such reactions run where doses overlap, and are only analogues of those on a surface. The reaction was listed by rule, so the same pair may react faster in another way, and its molecules may never have been made. Each is taken as a monomer, though some, such as BH3 and many of Al's, dimerise. Formulas show which atoms are joined, and no multiple bonds.", "method": {"program": "PySCF 2.15.1, in Gaussian basis sets with density fitting. Elements beyond Kr have scalar-relativistic core potentials, and lighter ones no relativity.", "search": "The learned potential OrbMol-v2 searched each molecule's shapes, conformers and spins. It sought the path from random guesses with the bonds half made, and by drawing the free molecules together, and followed each saddle down on both sides. Isomers of one complex are taken to interconvert freely.", "structures": "The lowest few forms of each molecule and the lowest path's saddles were relaxed in ωB97X-D3(BJ), in def2-TZVP with def2-SVP on C and H. So were that path's intermediates, and the reactants' complex and the deepest one where the potential binds them by over 34 kJ/mol, in one whole spin. That functional also gave the harmonic vibrations (by finite differences), the dipoles, the Mayer bond orders and the Hirshfeld charges, whose free atoms are spherical, spin-restricted Hartree–Fock ones.", "energies": "Single points on those structures in def2-TZVPD, with no counterpoise correction. ωB97M-V is the main method, and each molecule has the spin that is lowest in it. Open shells are unrestricted, and so is a singlet saddle, pair's complex or molecule with a partly filled d shell, where ωB97X-D3(BJ) finds that lower. Those states were tested for stability only in that functional, from which the others start. The d⁰ molecules of Cr, Ru and Os were tested too, unless a doubt says otherwise, but are taken as open shells only where all four functionals prefer that by 8 kJ/mol or more, since exact exchange favours it. Other singlet molecules are restricted and untested. r²SCAN has no exact exchange, and usually puts barriers too low. Spin–orbit coupling is left out, but for the levels of free O, OH and halogen atoms, which are from separate first-order PBE0 runs in our DFT code.", "CCSD(T)": "On restricted Hartree–Fock orbitals with a frozen core, in def2-TZVPP, plus MP2's change on going to def2-QZVPP. It isn't extrapolated to a complete basis. Transition metals' outer s and p shells, and the d shells of Ga to Br and In to I, are correlated in these valence bases with no counterpoise correction, which overbinds their saddles and complexes (by up to 26 kJ/mol, or 39%, in a few tests in MP2).", "thermal_terms": "Ideal gases at 1 bar, of rigid rotors with unscaled harmonic vibrations, each in one conformer. The entropy of modes under about 100 cm⁻¹ is damped by Grimme's formula. All the methods share these terms.", "rates": "Transition-state theory from the free reactants over each saddle, with Eckart's tunnelling. That is in series with their meeting, as hard spheres 5 Å across, and with the products' parting, by detailed balance with such a meeting (or for a single product, with its falling apart at kT/h). They're forward rates, in the limit of high pressure, with any complex in a steady state. An error of 10 kJ/mol changes one eightfold at 300 °C. The shared entropies' error can be tenfold too, and isn't in the spread."}, "known_errors": ["Against measurements on small molecules, ωB97M-V missed three of our five marks. Its reaction enthalpies are off by 7 kJ/mol on average (8%) in 27 cases with no transition metal, which passed, and by 20 (24%) in 14 with one, which missed. Its 16 rates of abstraction are off threefold on average, which passed. Its 12 other rates are off twentyfold, and their changes between like cases by 106%, which missed. The worst are its only two of transition metals: Ti(NMe2)4 with NH3 is ten million times too slow, for no known reason, and Fe(CO)4 with H2, which changes spin, 20,000 times too fast. Its 20 activation energies are off by 7 kJ/mol (42%), which missed. In that order CCSD(T), which lacks that Ti case, is off by 6%, 16%, elevenfold, eightfold and 21%. Four more cases have no calculated rate. Nearly all the rates are of silanes and germanes, and none is of Mo, W, Ru, Rh or Ir, nor of an exchange between centres, a silylation, an addition to an oxo or a transfer of O.", "In 47 random cases with a rate, most of them small, a separate search from other random starts gave one over ten times higher in 1 (2%), by 300,000 times, and over ten times lower in 2.", "DFT refines only the potential's lowest saddle for a stage, unless that fails. "], "molecules": {"AlCl3": {"spin": "singlet", "reacting_bonds": ["Al–Cl 2.07 Å, order 1.27"], "charges_e": ["Al +0.54"], "dipole_D": 0.0, "symmetry_number": 6}, "Al(C2H5)3": {"spin": "singlet", "reacting_bonds": ["Al–C 1.96 Å, order 1.03"], "charges_e": ["Al +0.57"], "dipole_D": 0.0, "symmetry_number": 3}, "Al(C2H5)Cl2": {"spin": "singlet", "reacting_bonds": ["Al–C 1.93 Å, order 1.09"], "charges_e": ["Al +0.55"], "dipole_D": 2.18, "symmetry_number": 1}, "Al(C2H5)2Cl": {"spin": "singlet", "reacting_bonds": ["Al–Cl 2.11 Å, order 1.14"], "charges_e": ["Al +0.56"], "dipole_D": 2.16, "symmetry_number": 2}}, "reaction_enthalpy_at_298_K_kJ_mol": {"ωB97M-V": -39.1, "PW6B95-D3(BJ)": -40.0, "PBE0-D3(BJ)": -39.8, "r²SCAN-D4": -38.0, "CCSD(T)": -35.7, "range": "4.3 kJ/mol, 11% of their mean size", "signs": "agree"}, "of_which_zero_point_kJ_mol": 2.4, "reaction_entropy_at_298_K_J_mol_K": 16.2, "ωB97M-V_reaction_free_energy_at_1_bar_kJ_mol": {"100 °C": -45.2, "200 °C": -46.8, "300 °C": -48.4, "400 °C": -50.1}, "paths": [{"whole_spin": "singlet", "tries": 100, "path": "The lowest found. A lower one may exist.", "stages": [{"no_barrier": "On the potential the free reactants can fall together into an intermediate with both the old and the new bonds with no barrier. ωB97X-D3(BJ) single points at 21 places on that approach, from +6 to -162 kJ/mol over those molecules in their lowest spins, show none over 4 kJ/mol, though one between two of them wouldn't show, and that functional and basis tend to bind more than ωB97M-V does."}, {"no_barrier": "On the potential the free products can fall together into an intermediate with both the old and the new bonds with no barrier. ωB97X-D3(BJ) single points at 22 places on that approach, from +3 to -121 kJ/mol over those molecules in their lowest spins, show none over 4 kJ/mol, though one between two of them wouldn't show, and that functional and basis tend to bind more than ωB97M-V does."}], "lowest_complexes_found": [{"what": "the products' complex", "enthalpy_over_the_free_reactants_at_298_K_kJ_mol": {"ωB97M-V": -168.0, "PW6B95-D3(BJ)": -173.6, "PBE0-D3(BJ)": -173.3, "r²SCAN-D4": -166.9, "range": "6.7 kJ/mol, 4% of their mean size", "signs": "agree"}, "entropy_at_298_K_J_mol_K": -174.7, "parting": ["Al–Cl 2.27 Å, order 0.68", "Al–C 4.10 Å, order 0.00"], "forming": ["Al–C 1.93 Å, order 1.11", "Al–Cl 2.31 Å, order 0.60"], "other_bonds_between_the_two": ["Cl–Al 2.32 Å, order 0.59"], "charge_on_the_first_reactants_atoms_e": 0.05}, {"what": "an intermediate with both the old and the new bonds", "enthalpy_over_the_free_reactants_at_298_K_kJ_mol": {"ωB97M-V": -124.1, "PW6B95-D3(BJ)": -133.7, "PBE0-D3(BJ)": -131.4, "r²SCAN-D4": -126.5, "range": "9.6 kJ/mol, 7% of their mean size", "signs": "agree"}, "entropy_at_298_K_J_mol_K": -188.9, "parting": ["Al–Cl 2.25 Å, order 0.70", "Al–C 2.22 Å, order 0.50"], "forming": ["Al–C 2.05 Å, order 0.74", "Al–Cl 2.29 Å, order 0.61"], "other_bonds_between_the_two": ["Al–Al 2.79 Å, order 0.15"], "charge_on_the_first_reactants_atoms_e": -0.12}, {"what": "the reactants' complex", "enthalpy_over_the_free_reactants_at_298_K_kJ_mol": {"ωB97M-V": -55.8, "PW6B95-D3(BJ)": -60.7, "PBE0-D3(BJ)": -59.7, "r²SCAN-D4": -55.9, "range": "4.9 kJ/mol, 8% of their mean size", "signs": "agree"}, "entropy_at_298_K_J_mol_K": -176.9, "parting": ["Al–Cl 2.15 Å, order 0.98", "Al–C 1.99 Å, order 0.91"], "forming": ["Al–C 2.91 Å, order 0.06", "Al–Cl 2.52 Å, order 0.35"], "other_bonds_between_the_two": ["Al–C 2.30 Å, order 0.34", "Al–H 2.01 Å, order 0.16"], "charge_on_the_first_reactants_atoms_e": -0.01}]}], "rates": {"no_saddle": "The methods enter only by the reaction's free energy, so their agreement says nothing of the rate's error.", "°C": [100, 200, 300, 400], "log10_rate_constant_cm3_per_molecule_and_s": {"hard spheres": [-9.6, -9.5, -9.5, -9.4]}, "ωB97M-V_log10_chance_per_collision": [0.0, 0.0, 0.0, 0.0], "ωB97M-V_limited_at_300_°C_by": "the reactants' meeting, so this is only a ceiling, and the need to line up can make the real rate far lower"}, "run_times": ["search over shapes, conformers and spins, with the learned potential OrbMol-v2, 4 runs (4 to 22 atoms): 13 to 98 s each on 4 vCPUs (AMD EPYC).", "ωB97X-D3(BJ) relaxations and vibrations, and single points in four functionals, in PySCF (4 atoms): 68 s on 4 vCPUs (AMD EPYC).", "ωB97X-D3(BJ) relaxations and vibrations, and single points in four functionals, in PySCF, 3 runs (10 to 22 atoms): 275 to 856 s each on 8 vCPUs (AMD EPYC).", "search for a reaction's path, with the learned potential OrbMol-v2 (26 atoms): 630 s on 16 vCPUs (AMD EPYC).", "ωB97X-D3(BJ) single points along a path, in PySCF, 2 runs (26 atoms): 498 to 499 s each on 16 vCPUs (AMD EPYC).", "ωB97X-D3(BJ) relaxation of a complex, its vibrations, and single points in four functionals, in PySCF, 3 runs (26 atoms): 1,900 to 2,770 s each on 16 vCPUs (AMD EPYC, Intel Xeon).", "CCSD(T) in a triple-zeta basis, and MP2 in that and a quadruple-zeta one, in PySCF (4 atoms): 81 s on 4 vCPUs (AMD EPYC).", "CCSD(T) in a triple-zeta basis, and MP2 in that and a quadruple-zeta one, in PySCF (22 atoms): 1,993 s on 32 vCPUs (AMD EPYC).", "CCSD(T) in a triple-zeta basis, and MP2 in that and a quadruple-zeta one, in PySCF (10 atoms): 237 s on 8 vCPUs (AMD EPYC).", "CCSD(T) in a triple-zeta basis, and MP2 in that and a quadruple-zeta one, in PySCF (16 atoms): 795 s on 16 vCPUs (AMD EPYC)."]}